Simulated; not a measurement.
{"series": "The (112) films of NbAs (TaAs type) whose faces are the two unlike sides of one cut, with the upper ending in Nb, with Cl on the upper face", "what_changes": "the thickness", "about": "These values are gathered from the members' own records, and the series may have further members that aren't given here. A pair of members is compared in the methods that have both. The methods disagree on it if two put it in opposite orders, each by more than any stated margin, and it's otherwise too close to tell if one is within that margin. Signs are counted likewise. A percentage is null where the mean size is within the margin. Agreement between methods doesn't show that they're right.", "quantities": [{"quantity": "the ballistic conductance per area along [1-10], in 1/(fΩ m²)", "methods_and_checks": ["Plane-wave DFT in VASP, for perfect, free-standing cuts through the crystal, relaxed in r²SCAN, and scaled to each other method's lattice. The cover has one atom in each repeat of the bare film, or 3.2 per nm². It's perfectly ordered, so it changes the bands but scatters nothing. Its atoms lie 4.9 Å apart, in rows that are 6.4 Å apart and run at 0° to [1-10] and 90° to [11-1]. Sizes are nominal. The ballistic conductance counts the open channels at 300 K, and isn't a resistivity. It hasn't been checked against measurements."], "members": [{"member": "0.68 nm, of Nb6As6Cl", "note": "It has moments in r²SCAN, unlike the bulk in these runs. r²SCAN tends to overestimate a metal's moments, so they may be too large or spurious. The methods differ by over half on the largest moment, which is part of their spread. In r²SCAN and RPBE the conductance changes by over half within 0.1 eV of the chemical potential, so a small error in the levels would move it much. Of the bare film. In r²SCAN it has a gap, so only thermal carriers conduct, and their number is very unsure, as these functionals usually underestimate gaps. The work function is then counted from within that gap. Of the bare film. In RPBE the conductance changes by over half within 0.1 eV of the chemical potential, so a small error in the levels would move it much.", "r²SCAN": 0.0885, "PBEsol": 0.312, "RPBE": 0.13}, {"member": "1.13 nm, of Nb10As10Cl", "note": "It has moments in r²SCAN, unlike the bulk in these runs. r²SCAN tends to overestimate a metal's moments, so they may be too large or spurious. The methods differ by over half on the largest moment, which is part of their spread. In r²SCAN the conductance changes by over half within 0.1 eV of the chemical potential, so a small error in the levels would move it much. In RPBE two starts ended in different states of the spins. ", "r²SCAN": 0.0541, "PBEsol": 0.19, "RPBE": 0.141}], "agreement": {"margin": 0.002, "all methods": {"on_each_member's_sign": {"agree": 2, "disagree": 0}, "on_each_pair's_order": {"agree": 0, "disagree": 1}}, "PBEsol against r²SCAN": {"on_each_member's_sign": {"agree": 2, "disagree": 0}, "on_each_pair's_order": {"agree": 1, "disagree": 0}, "mean_difference": 0.18, "mean_absolute_difference_as_percent_of_the_mean_size": 252.0, "mean_absolute_difference_in_changes_between_members_as_percent_of_their_mean_size": 254.7}, "RPBE against r²SCAN": {"on_each_member's_sign": {"agree": 2, "disagree": 0}, "on_each_pair's_order": {"agree": 0, "disagree": 1}, "mean_difference": 0.0642, "mean_absolute_difference_as_percent_of_the_mean_size": 90.0, "mean_absolute_difference_in_changes_between_members_as_percent_of_their_mean_size": 132.0}}}, {"quantity": "the ballistic conductance per area along [11-1], in 1/(fΩ m²)", "methods_and_checks": ["Plane-wave DFT in VASP, for perfect, free-standing cuts through the crystal, relaxed in r²SCAN, and scaled to each other method's lattice. The cover has one atom in each repeat of the bare film, or 3.2 per nm². It's perfectly ordered, so it changes the bands but scatters nothing. Its atoms lie 4.9 Å apart, in rows that are 6.4 Å apart and run at 0° to [1-10] and 90° to [11-1]. Sizes are nominal. The ballistic conductance counts the open channels at 300 K, and isn't a resistivity. It hasn't been checked against measurements."], "members": [{"member": "0.68 nm, of Nb6As6Cl", "note": "It has moments in r²SCAN, unlike the bulk in these runs. r²SCAN tends to overestimate a metal's moments, so they may be too large or spurious. The methods differ by over half on the largest moment, which is part of their spread. In r²SCAN and RPBE the conductance changes by over half within 0.1 eV of the chemical potential, so a small error in the levels would move it much. Of the bare film. In r²SCAN it has a gap, so only thermal carriers conduct, and their number is very unsure, as these functionals usually underestimate gaps. The work function is then counted from within that gap. Of the bare film. In RPBE the conductance changes by over half within 0.1 eV of the chemical potential, so a small error in the levels would move it much.", "r²SCAN": 0.0584, "PBEsol": 0.332, "RPBE": 0.111}, {"member": "1.13 nm, of Nb10As10Cl", "note": "It has moments in r²SCAN, unlike the bulk in these runs. r²SCAN tends to overestimate a metal's moments, so they may be too large or spurious. The methods differ by over half on the largest moment, which is part of their spread. In r²SCAN the conductance changes by over half within 0.1 eV of the chemical potential, so a small error in the levels would move it much. In RPBE two starts ended in different states of the spins. ", "r²SCAN": 0.0421, "PBEsol": 0.216, "RPBE": 0.194}], "agreement": {"margin": 0.0009, "all methods": {"on_each_member's_sign": {"agree": 2, "disagree": 0}, "on_each_pair's_order": {"agree": 0, "disagree": 1}}, "PBEsol against r²SCAN": {"on_each_member's_sign": {"agree": 2, "disagree": 0}, "on_each_pair's_order": {"agree": 1, "disagree": 0}, "mean_difference": 0.224, "mean_absolute_difference_as_percent_of_the_mean_size": 445.3, "mean_absolute_difference_in_changes_between_members_as_percent_of_their_mean_size": 611.7}, "RPBE against r²SCAN": {"on_each_member's_sign": {"agree": 2, "disagree": 0}, "on_each_pair's_order": {"agree": 0, "disagree": 1}, "mean_difference": 0.102, "mean_absolute_difference_as_percent_of_the_mean_size": 203.5, "mean_absolute_difference_in_changes_between_members_as_percent_of_their_mean_size": 609.2}}}, {"quantity": "the adsorption energy over half a molecule, in eV", "methods_and_checks": ["Plane-wave DFT in VASP, for perfect, free-standing cuts through the crystal, relaxed in r²SCAN, and scaled to each other method's lattice. The cover has one atom in each repeat of the bare film, or 3.2 per nm². It's perfectly ordered, so it changes the bands but scatters nothing. Its atoms lie 4.9 Å apart, in rows that are 6.4 Å apart and run at 0° to [1-10] and 90° to [11-1]. Sizes are nominal. The ballistic conductance counts the open channels at 300 K, and isn't a resistivity. It hasn't been checked against measurements."], "members": [{"member": "0.68 nm, of Nb6As6Cl", "note": "It has moments in r²SCAN, unlike the bulk in these runs. r²SCAN tends to overestimate a metal's moments, so they may be too large or spurious. The methods differ by over half on the largest moment, which is part of their spread. In r²SCAN and RPBE the conductance changes by over half within 0.1 eV of the chemical potential, so a small error in the levels would move it much. Of the bare film. In r²SCAN it has a gap, so only thermal carriers conduct, and their number is very unsure, as these functionals usually underestimate gaps. The work function is then counted from within that gap. Of the bare film. In RPBE the conductance changes by over half within 0.1 eV of the chemical potential, so a small error in the levels would move it much.", "r²SCAN": -3.27, "PBEsol": -3.29, "RPBE": -2.83}, {"member": "1.13 nm, of Nb10As10Cl", "note": "It has moments in r²SCAN, unlike the bulk in these runs. r²SCAN tends to overestimate a metal's moments, so they may be too large or spurious. The methods differ by over half on the largest moment, which is part of their spread. In r²SCAN the conductance changes by over half within 0.1 eV of the chemical potential, so a small error in the levels would move it much. In RPBE two starts ended in different states of the spins. ", "r²SCAN": -3.28, "PBEsol": -3.25, "RPBE": -2.83}], "agreement": {"margin": 0.03, "all methods": {"on_each_member's_sign": {"agree": 2, "disagree": 0}, "on_each_pair's_order": {"agree": 0, "disagree": 0, "too_close_to_tell": 1}}, "PBEsol against r²SCAN": {"on_each_member's_sign": {"agree": 2, "disagree": 0}, "on_each_pair's_order": {"agree": 0, "disagree": 0, "too_close_to_tell": 1}, "mean_difference": 0.005, "mean_absolute_difference_as_percent_of_the_mean_size": 0.8, "mean_absolute_difference_in_changes_between_members_as_percent_of_their_mean_size": null}, "RPBE against r²SCAN": {"on_each_member's_sign": {"agree": 2, "disagree": 0}, "on_each_pair's_order": {"agree": 0, "disagree": 0, "too_close_to_tell": 1}, "mean_difference": 0.445, "mean_absolute_difference_as_percent_of_the_mean_size": 13.6, "mean_absolute_difference_in_changes_between_members_as_percent_of_their_mean_size": null}}}]}